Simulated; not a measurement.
{"material": "Cmc2₁ Ca₃Ti₂O₇(100) on I-42d CaGeN₂(001)", "family": "junctions of semiconductors and insulators", "design": {"substrate": "CaGeN2", "film": "Ca3Ti2O7", "fit": 1}, "method": "One abrupt interface between two stoichiometric slabs in vacuum, at 0 K, with the film strained to the substrate. Indices are on the axes of each space group's standard setting. Each crystal was relaxed beforehand in r²SCAN+rVV10 in VASP. The learned potential PET-MAD ranked its faces and endings, and with D3 chose the arrangement, and but for magnetic metals and some other magnets set the film's thinning and inner displacements and each slab's far face, which DFT holds as they are. r²SCAN+rVV10 in our DFT code (PAW, 480 eV, dipole correction) relaxed up to 6 Å on each side of the interface, and the same atoms of each slab alone, for up to three pairs of endings. The values are those of the pair with the highest work of separation less the cost of its two cuts, which is the potential's less what the bare slabs gain in DFT. Band edges are those of the unstrained bulk crystals in HSE06, plus any spin–orbit shift from r²SCAN in VASP, lined up by the atoms' potentials in each slab's middle, and followed to the interface along any field there.", "check_against_measurements": {"summary": "The valence offsets were compared with published measurements on 103 pairs, whatever face was measured, and the conduction offsets on 40, many of them derived from measured gaps. They were 0.91 and 0.93 eV off (root mean square). Half of the valence offsets were within 0.38 eV, but 19 missed by over 1 eV, and the worst by 3.9 eV. Sorted afterwards, those with a face that is said to be made neutral by a partly filled plane, or with a warning of a field, did no better than predicting no change, and those with a gap of over 6 eV were about 1.2 eV off. The work and the dipole are unchecked. About a fifth of the library was added after this comparison: most of its magnets, ordered alloys and semimetals, every crystal of over 24 atoms, and those with Pr, Nd or a noble gas.", "properties": {"valence offset": {"bar": "missed, with a mean error in a change of 0.92 eV, against a bar of 0.35 and 1.76 for predicting no change", "least_change_taken_as_resolved": "0.95 eV"}, "conduction offset": {"bar": "missed, with a mean error in a change of 0.70 eV, against a bar of 0.35 and 1.42 for predicting no change", "least_change_taken_as_resolved": "0.95 eV"}}}, "known_limit": "Our DFT code often warns that a k-mesh, which is shifted off Γ, lacks the crystal's symmetry. For 107 bulk crystals with that warning, the HSE06 gaps were within 0.1 eV of VASP's. Its effect on the slabs is untested.", "warnings": ["Nothing tests how far the two crystals would react in time, or whether this interface could be grown. Other faces, endings or oxygen contents can give very different values."], "caution": "Some of these results are doubtful; see the notes after them.", "substrate": {"formula": "CaGeN2", "space_group": "I-42d", "lattice_lengths_A": [5.435, 5.435, 7.067], "face": "(001)", "cells_in_the_ending": 1, "outer_planes_before_relaxing": "N, CaGe at 0.9 Å, N₂ at 1.8 Å, CaGe at 2.7 Å (the cut goes through a plane of N₂, and leaves it partly filled, with N)", "on_the_relaxed_bare_face": "each element's outermost atom lies at a depth of 0.0 Å for N, 0.4 Å for Ca and 0.7 Å for Ge", "hse06_gap_eV": 4.01, "r2scan_rvv10_gap_without_spin_orbit_coupling_eV": 3.28, "spin_orbit_coupling_included": true, "bare_ionisation_energy_eV": 5.28, "bare_electron_affinity_eV": 1.27}, "film": {"formula": "Ca3Ti2O7", "space_group": "Cmc2_1", "lattice_lengths_A": [19.41, 5.4, 5.436], "face": "(100)", "cells_in_the_ending": 1, "outer_planes_before_relaxing": "Ca₂O₂, Ti₂O₂ at 1.8 Å, O₂ at 2.2 Å", "on_the_relaxed_bare_face": "each element's outermost atom lies at a depth of 0.0 Å for O, 0.2 Å for Ca and 1.8 Å for Ti", "note": "The lattice lengths are the unstrained crystal's, and the bare levels the strained film's.", "hse06_gap_eV": 4.03, "r2scan_rvv10_gap_without_spin_orbit_coupling_eV": 2.87, "spin_orbit_coupling_included": false, "bare_ionisation_energy_eV": 5.39, "bare_electron_affinity_eV": 1.36}, "fit": "1 cell of Ca₃Ti₂O₇(100) on 1 of CaGeN₂(001), with [010] along [010], in 29.5 Å² and 92 atoms; the film is strained by +0.7% and +0.0% in the plane and −0.2% along its normal", "values": {"valence_offset_eV": -1.65, "conduction_offset_eV": -1.63, "work_of_separation_J_per_m2": 2.13, "shortest_distance_across_A": 1.9, "interface_dipole_eV": -1.54, "alignment": "staggered (type II), with the lower conduction edge in Ca₃Ti₂O₇ and the higher valence edge in CaGeN₂"}, "standard_errors": {}, "definitions": {"valence_offset_eV": "The film's valence edge less the substrate's.", "conduction_offset_eV": "The film's conduction edge less the substrate's.", "work_of_separation_J_per_m2": "The energy to part the interface into two relaxed slabs, with the film still strained.", "shortest_distance_across_A": "The shortest distance between an atom of the substrate and one of the film.", "interface_dipole_eV": "How far joining raises the film's levels against the substrate's, from where a common vacuum level puts them."}, "search": ["the learned potential PET-MAD, with D3's dispersion, relaxed 64 placings, and has a work of separation of 2.21 J/m² for this one", "CaGeN₂ ends, before relaxing and in one cell of its face, in N, CaGe at 0.9 Å, N₂ at 1.8 Å, CaGe at 2.7 Å (the cut goes through a plane of N₂, and leaves it partly filled, with N)", "Ca₃Ti₂O₇ ends, before relaxing and in one cell of its face, in Ca₂O₂, Ti₂O₂ at 1.8 Å, O₂ at 2.2 Å"], "other_endings": [], "bonding": "shortest distance across 1.90 Å (O–Ge, the film's atom first); contacts within 1.17 times their covalent radii and 0.7 Å of both atoms' shortest: O–Ge 3.4 per nm² at 1.90 Å, O–Ca 3.4 per nm² at 2.23 Å, Ca–N 6.8 per nm² at 2.26–2.43 Å", "structure": {"cell_A": [[5.435, 0.0, 0.0], [0.0, 5.435, 0.0], [0.0, 0.0, 51.2]], "symbols": "N Ca Ge N N Ca Ge N N Ca Ge N N Ca Ge N N Ca Ge N N Ca Ge N N Ca Ge N N Ca Ge N N Ca Ge N N Ca Ge N N Ca Ge N O O Ca Ca O O Ti Ti O O Ca Ca O O O O Ti Ti O O Ca Ca O O O O Ca Ca O O Ti Ti O O Ca Ca O O O O Ti Ti O O Ca Ca O O", "substrate_atoms": 44, "positions_from_the_learned_potential_A": [[0.78, 1.96, 6.87], [2.79, 2.73, 7.25], [0.26, 0.45, 7.54], [4.09, 0.88, 8.34], [1.36, 4.58, 8.25], [0.1, 2.78, 9.19], [2.73, 5.41, 9.21], [3.63, 4.01, 10.03], [1.81, 1.28, 10.17], [5.41, 0.0, 10.99], [2.73, 2.69, 10.99], [1.35, 3.63, 11.84], [4.07, 1.78, 11.91], [2.72, 5.44, 12.75], [0.0, 2.72, 12.75], [0.93, 1.36, 13.64], [4.51, 4.08, 13.64], [2.72, 2.72, 14.52], [0.0, 5.44, 14.52], [4.08, 0.93, 15.4], [1.36, 4.51, 15.4], [0.0, 2.72, 16.29], [2.72, 5.44, 16.29], [3.65, 4.08, 17.17], [1.79, 1.36, 17.17], [0.0, 5.44, 18.05], [2.72, 2.72, 18.05], [1.36, 3.65, 18.94], [4.08, 1.79, 18.94], [2.72, 5.44, 19.82], [0.0, 2.72, 19.82], [0.92, 1.34, 20.66], [4.52, 4.03, 20.76], [2.64, 2.73, 21.65], [5.43, 0.01, 21.58], [4.04, 0.88, 22.41], [1.33, 4.65, 22.6], [5.41, 2.75, 23.24], [2.65, 0.23, 23.48], [3.1, 4.67, 24.96], [1.93, 1.85, 24.01], [0.02, 0.14, 24.97], [2.99, 2.83, 25.2], [4.67, 2.23, 25.31], [3.13, 5.27, 44.33], [5.14, 2.55, 44.33], [2.89, 2.95, 44.11], [5.39, 0.24, 44.11], [1.66, 1.57, 42.72], [1.17, 4.29, 42.72], [2.78, 0.04, 42.48], [0.07, 2.76, 42.48], [3.9, 3.79, 42.18], [4.37, 1.07, 42.18], [0.06, 5.24, 40.52], [2.79, 2.51, 40.52], [0.45, 2.78, 40.54], [2.39, 0.06, 40.54], [4.33, 1.12, 38.92], [3.93, 3.83, 38.92], [0.07, 2.74, 38.62], [2.8, 0.01, 38.62], [1.2, 4.25, 38.38], [1.62, 1.53, 38.38], [0.01, 0.2, 36.92], [2.84, 2.89, 36.92], [5.14, 2.59, 36.72], [3.13, 5.3, 36.72], [0.41, 5.3, 34.69], [2.42, 2.59, 34.7], [0.12, 2.89, 34.5], [2.73, 0.2, 34.5], [4.33, 1.52, 33.04], [3.92, 4.25, 33.03], [0.08, 0.01, 32.79], [2.79, 2.74, 32.8], [1.21, 3.83, 32.49], [1.62, 1.12, 32.49], [2.77, 5.26, 30.85], [0.09, 2.49, 30.89], [3.18, 2.77, 30.85], [5.09, 0.07, 30.87], [1.58, 1.17, 29.24], [1.23, 3.86, 29.31], [2.81, 2.73, 28.99], [0.1, 5.42, 28.95], [3.92, 4.23, 28.67], [4.27, 1.5, 28.7], [2.79, 0.21, 27.15], [0.11, 2.84, 27.29], [2.35, 2.61, 26.97], [0.47, 5.26, 27.12]], "relaxed_positions_A": [[0.78, 1.96, 6.87], [2.79, 2.73, 7.25], [0.26, 0.45, 7.54], [4.09, 0.88, 8.34], [1.36, 4.58, 8.25], [0.1, 2.78, 9.19], [2.73, 5.41, 9.21], [3.63, 4.01, 10.03], [1.81, 1.28, 10.17], [5.41, 0.0, 10.99], [2.73, 2.69, 10.99], [1.35, 3.63, 11.84], [4.07, 1.78, 11.91], [2.72, 5.44, 12.75], [0.0, 2.72, 12.75], [0.93, 1.36, 13.64], [4.51, 4.08, 13.64], [2.72, 2.72, 14.52], [0.0, 5.44, 14.52], [4.08, 0.93, 15.4], [1.36, 4.51, 15.4], [0.0, 2.72, 16.29], [2.72, 5.44, 16.29], [3.65, 4.08, 17.17], [1.79, 1.36, 17.17], [0.0, 5.44, 18.05], [2.72, 2.72, 18.05], [1.36, 3.65, 18.94], [4.08, 1.79, 18.94], [2.72, 5.44, 19.82], [0.0, 2.72, 19.82], [0.92, 1.34, 20.66], [4.52, 4.03, 20.77], [2.64, 2.73, 21.63], [5.43, 0.01, 21.58], [4.04, 0.89, 22.4], [1.33, 4.65, 22.61], [5.41, 2.74, 23.23], [2.66, 0.23, 23.47], [3.13, 4.66, 24.94], [1.92, 1.84, 24.02], [0.05, 0.14, 24.95], [2.99, 2.82, 25.19], [4.66, 2.2, 25.32], [3.14, 5.27, 44.32], [5.15, 2.55, 44.32], [2.9, 2.95, 44.11], [5.4, 0.24, 44.11], [1.67, 1.57, 42.71], [1.18, 4.29, 42.71], [2.79, 0.04, 42.48], [0.08, 2.76, 42.48], [3.91, 3.79, 42.17], [4.38, 1.08, 42.17], [0.07, 5.24, 40.51], [2.8, 2.52, 40.52], [0.46, 2.78, 40.53], [2.4, 0.06, 40.53], [4.34, 1.12, 38.91], [3.94, 3.83, 38.91], [0.08, 2.74, 38.61], [2.81, 0.01, 38.62], [1.21, 4.25, 38.37], [1.63, 1.53, 38.37], [0.02, 0.2, 36.91], [2.85, 2.89, 36.91], [5.15, 2.59, 36.71], [3.14, 5.3, 36.72], [0.42, 5.3, 34.68], [2.43, 2.59, 34.69], [0.13, 2.89, 34.49], [2.74, 0.2, 34.49], [4.34, 1.53, 33.03], [3.93, 4.25, 33.03], [0.09, 0.02, 32.78], [2.8, 2.75, 32.79], [1.22, 3.83, 32.49], [1.63, 1.12, 32.49], [2.78, 5.25, 30.84], [0.1, 2.49, 30.88], [3.19, 2.77, 30.85], [5.1, 0.06, 30.88], [1.59, 1.16, 29.23], [1.23, 3.84, 29.31], [2.82, 2.73, 28.97], [0.12, 5.41, 28.94], [3.92, 4.24, 28.67], [4.29, 1.5, 28.7], [2.82, 0.21, 27.14], [0.12, 2.84, 27.29], [2.35, 2.62, 26.97], [0.48, 5.25, 27.11]], "largest_force_eV_per_A": 0.011}, "notes_on_the_results": {"warnings": ["CaGeN₂'s bare levels, and so the dipole, are those of its partly filled plane, and may be far from a real surface's. So may the line-up, where the crystals hardly bond."]}, "run_times": ["structure search with the learned potential PET-MAD and D3 (92 atoms): 333 s on 16 vCPUs (AMD EPYC).", "r²SCAN+rVV10 potentials and edges of a bulk crystal in our DFT code, 2 runs (8 to 24 atoms): 5 to 9 s each on 16 vCPUs (AMD EPYC).", "HSE06 band edges of a bulk crystal in our DFT code (8 atoms): 9 s on 16 vCPUs (Intel Xeon).", "HSE06 band edges of a bulk crystal in our DFT code (24 atoms): 19 s on 60 vCPUs (AMD EPYC).", "r²SCAN+rVV10 relaxation of a slab in our DFT code, 3 runs (44 to 92 atoms): 62 to 362 s each on 16 vCPUs (AMD EPYC).", "r²SCAN+rVV10 single point of a slab in our DFT code, 3 runs (44 to 92 atoms): 21 to 65 s each on 16 vCPUs (AMD EPYC, Intel Xeon)."]}